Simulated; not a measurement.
{"property": "energy of slip along a plane", "host": "Al2O3", "host_structure": "corundum-type", "slip": "slip by 1/3[0 1 -1 -1] on (0 1 -1 2)", "series": ["The slip by 1/3[0 1 -1 -1] on (0 1 -1 2) in corundum-type crystals", "Slip in corundum-type Al2O3"], "definition": "It's the generalised stacking-fault energy: the excess over the perfect crystal, for each unit of area, as the crystal above a plane slips on that below. Its highest value is the unstable fault energy, and isn't a dislocation's Peierls barrier. On the straight path the atoms and the cell relax only along the normal. On the free path they also relax sideways, at right angles to the vector. No atom relaxes along the vector, and the plane keeps its smallest cell, so a lower route may exist. This slip was chosen for its wide gap and short vector, and needn't be one that the crystal uses. Where the plane has unlike gaps between its layers of atoms, the curve is for one of them, which the structure shows.", "method": "r²SCAN, with plane waves and PAW, in a leaning periodic cell of 60 atoms with no vacuum, and one slip plane in its 21 Å. The learned potential PET-MAD mapped 187 shifts, up to 1.8 Å to either side of the straight path, in each of 3 gaps between atomic planes, and chose the gap. Its lowest route gave the free path's starts. The plane waves faded out smoothly about a cutoff of 540 eV, with Gaussian smearing of 0.05 eV, and energies are taken to zero width. It was relaxed on 6×5×1 k-points, and its energy is on 10×9×1. The DFT code's search for lower electronic states ran on each final structure, and included magnetic ones. HSE06, PBEsol and LDA repeated the highest points as single points on r²SCAN's structures, at 510, 510 and 510 eV. The structures were scaled by 1.002 for PBEsol and 0.993 for LDA, which brings the pure host to that functional's own volume. HSE06 took the coarser mesh, and its energies add r²SCAN's change from that to the finer one. There is no spin–orbit coupling, and no vibration or temperature. Neighbours are listed out to 2.26 Å, or to 1.22 times the nearest one's distance if that is more.", "known_errors": "The energy of slip hasn't been checked against measurements. Cells half as long again moved six curves' tops by 0.3% on average. A search on a wider grid, with about four times the points, found no lower unbroken path for any of 20 curves drawn at random.", "geometry_r2SCAN": {"vector_in_the_printed_cells_ang": [0.0, -5.13, 0.0], "its_length_ang": 5.13, "gap_between_the_atomic_planes_ang": 1.348}, "straight_path": {"highest_energy_mJ_per_m2": {"r2SCAN": 4483, "HSE06": 4385, "PBEsol": 4261, "LDA": 4584}, "agreement": "The methods agree on the sign. They span 323, or 7% of their mean size.", "its_share_of_the_vector": 0.56, "steepest_slope_r2SCAN_GPa": 48.52, "curve_r2SCAN": {"share_of_the_vector": [0.062, 0.125, 0.188, 0.25, 0.312, 0.375, 0.438, 0.5, 0.562, 0.625, 0.688, 0.75, 0.812, 0.875, 0.938], "energy_mJ_per_m2": [433, 1631, 3082, 3930, 4236, 4365, 4434, 4472, 4483, 4455, 4355, 4049, 3162, 1674, 441], "restoring_stress_GPa": [26.6, 45.68, 39.15, 15.19, 5.79, 2.8, 1.62, 0.8, -0.2, -1.7, -5.12, -16.14, -40.12, -47.03, -27.26], "expansion_along_the_normal_ang": [0.0, 0.05, 0.2, 0.54, 0.8, 0.94, 1.03, 1.14, 1.21, 1.17, 0.97, 0.61, 0.26, 0.08, 0.02], "gap_on_the_mesh_eV": [7.1, 6.4, 5.4, 4.49, 3.96, 3.69, 3.55, 3.49, 3.49, 3.54, 3.69, 4.13, 5.22, 6.55, 7.26], "shortest_distance_across_the_plane_ang": ["O–Al 1.89", "Al–O 2.02", "O–O 2.32", "O–O 2.51", "O–O 2.69", "O–O 2.81", "O–O 2.93", "O–O 3.09", "O–O 3.25", "O–O 3.34", "Al–Al 3.22", "O–Al 2.80", "O–Al 2.30", "Al–O 2.00", "Al–O 1.88"]}, "at_the_highest_point_r2SCAN": {"on_the_coarser_mesh_mJ_per_m2": 4483, "nearest_inequivalent_atoms": [{"element": "O", "height_ang": -4.74, "neighbours_ang": "1 Al at 1.862, 1 Al at 1.868, 1 Al at 1.976, 1 Al at 1.989", "bader_charge_e": -1.73}, {"element": "O", "height_ang": -3.45, "neighbours_ang": "1 Al at 1.827, 1 Al at 1.872, 1 Al at 1.928, 1 Al at 1.985", "bader_charge_e": -1.74}, {"element": "Al", "height_ang": -3.02, "neighbours_ang": "3 O at 1.870, 1 O at 1.896, 2 O at 1.984", "bader_charge_e": 2.59}, {"element": "O", "height_ang": -2.27, "neighbours_ang": "1 Al at 1.801, 1 Al at 1.870, 1 Al at 1.918, 1 Al at 1.983", "bader_charge_e": -1.74}, {"element": "Al", "height_ang": -1.72, "neighbours_ang": "1 O at 1.801, 1 O at 1.864, 1 O at 1.918, 1 O at 1.928, 1 O at 1.978", "bader_charge_e": 2.56}, {"element": "O", "height_ang": -1.33, "neighbours_ang": "1 Al at 1.864, 1 Al at 1.896, 1 Al at 1.978", "bader_charge_e": -1.68}], "cell_ang": [[4.759, 0.0, 0.0], [0.0, 5.13, 0.0], [0.0, -0.743, 22.094]], "atoms_ang": ["O 3.109 1.212 0.127", "O 4.030 3.777 0.127", "Al 2.380 4.547 0.485", "Al 0.000 1.982 0.485", "O 0.922 0.536 1.196", "O 1.458 3.101 1.196", "Al 2.380 1.654 1.904", "Al 0.000 4.219 1.904", "O 3.109 4.989 2.258", "O 4.030 2.424 2.258", "O 0.729 4.134 3.612", "O 1.651 1.569 3.612", "Al 0.000 2.339 3.966", "Al 2.380 4.904 3.966", "O 3.301 3.458 4.660", "O 3.838 0.893 4.660", "Al 0.000 4.576 5.374", "Al 2.380 2.011 5.374", "O 0.729 2.781 5.763", "O 1.651 0.216 5.763", "O 3.109 1.926 7.047", "O 4.030 4.491 7.047", "Al 2.380 0.131 7.480", "Al 0.000 2.696 7.480", "O 0.922 1.250 8.226", "O 1.458 3.815 8.226", "Al 2.380 2.368 8.776", "Al 0.000 -0.196 8.776", "O 3.109 0.573 9.173", "O 4.030 3.138 9.173", "O 0.729 1.963 11.828", "O 1.651 4.528 11.828", "Al 0.000 0.168 12.225", "Al 2.380 2.732 12.225", "O 3.301 1.286 12.776", "O 3.838 3.851 12.776", "Al 0.000 2.405 13.521", "Al 2.380 -0.160 13.521", "O 0.729 0.610 13.955", "O 1.651 3.175 13.955", "O 3.109 -0.245 15.239", "O 4.030 2.320 15.239", "Al 2.380 3.090 15.628", "Al 0.000 0.525 15.628", "O 0.922 4.208 16.342", "O 1.458 1.643 16.342", "Al 2.380 0.197 17.036", "Al 0.000 2.762 17.036", "O 3.109 3.532 17.389", "O 4.030 0.967 17.389", "O 0.729 2.677 18.743", "O 1.651 0.112 18.743", "Al 0.000 0.882 19.098", "Al 2.380 3.447 19.098", "O 3.301 2.000 19.806", "O 3.838 -0.565 19.806", "Al 0.000 3.119 20.517", "Al 2.380 0.554 20.517", "O 0.729 1.324 20.875", "O 1.651 3.889 20.875"]}}, "free_path": "It leapt 1.0 Å sideways between two points, past a ridge that wasn't calculated, so it gives no barrier.", "perfect_crystal_r2SCAN": {"space_group": "R-3c (167)", "unstrained_cell_to_which_the_indices_refer": {"a_ang": 4.759, "b_ang": 4.759, "c_ang": 12.996, "alpha": 90.0, "beta": 90.0, "gamma": 120.0}, "bulk_modulus_at_fixed_shape_and_sites_GPa": 257, "unstrained_gap_eV": 7.15, "atoms": [{"element": "O", "neighbours_ang": "2 Al at 1.856, 2 Al at 1.970", "bader_charge_e": -1.73}, {"element": "Al", "neighbours_ang": "3 O at 1.856, 3 O at 1.970", "bader_charge_e": 2.6}]}, "run_times": ["r²SCAN relaxation of the perfect crystal, in the DFT code (10 atoms): 18 s on 8 vCPUs (AMD EPYC).", "a search of paths of slip on the learned potential PET-MAD (40 atoms): 243 s on 16 vCPUs (AMD EPYC).", "r²SCAN single points of the perfect crystal, in the DFT code (60 atoms): 125 s on 8 vCPUs (AMD EPYC).", "r²SCAN relaxations and single points along a slip, in the DFT code, 31 runs (60 atoms): 115 to 711 s each on 16 vCPUs (AMD EPYC, Intel Xeon, Intel Xeon 6975P-C).", "HSE06 single points on r²SCAN's structures, in the DFT code (60 atoms): 678 s on 16 vCPUs (Intel Xeon).", "PBEsol search for the perfect crystal's volume, in the DFT code (10 atoms): 44 s on 8 vCPUs (Intel Xeon).", "PBEsol single points on r²SCAN's structures, in the DFT code (60 atoms): 154 s on 16 vCPUs (AMD EPYC).", "LDA search for the perfect crystal's volume, in the DFT code (10 atoms): 42 s on 8 vCPUs (Intel Xeon).", "LDA single points on r²SCAN's structures, in the DFT code (60 atoms): 313 s on 16 vCPUs (Intel Xeon)."]}